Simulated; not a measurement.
{"material": "Pnma ZrPtGe(001) on Pm-3m SrZrO₃(100)", "family": "metals on semiconductors and insulators", "design": {"substrate": "SrZrO3 Pm-3m", "film": "ZrPtGe", "fit": 1}, "method": "One abrupt interface between two stoichiometric slabs in vacuum, at 0 K, with the film strained to the substrate. Indices are on the axes of each space group's standard setting. Each crystal was relaxed beforehand in r²SCAN+rVV10 in VASP. The learned potential PET-MAD ranked its faces and endings, and with D3 chose the arrangement, and but for magnetic metals and some other magnets set the film's thinning and inner displacements and each slab's far face, which DFT holds as they are. r²SCAN+rVV10 in our DFT code (PAW, 480 eV, dipole correction) relaxed up to 6 Å on each side of the interface, and the same atoms of each slab alone, for up to three pairs of endings. The values are those of the pair with the highest work of separation less the cost of its two cuts, which is the potential's less what the bare slabs gain in DFT. Band edges are those of the unstrained bulk crystals in HSE06, plus any spin–orbit shift from r²SCAN in VASP, lined up by the atoms' potentials in each slab's middle, and followed to the interface along any field there.", "check_against_measurements": {"summary": "The barriers were compared with published measurements on 249 pairs, whatever face was measured and with a pair's two barriers related by its measured gap, and were 0.45 eV off for electrons and 0.53 for holes (root mean square), with the largest misses on wide gaps. Their differences between two substrates under one metal beat predicting none, though for electrons only narrowly without the gaps of over 5 eV, but those between two metals on one substrate didn't: they were 0.44 eV off against 0.38, though 70% of those measured at 0.2 eV or more had the right sign. The works were compared with those of 62 pairs, mostly from liquid drops on ceramics or glass and then raised by 28% (the median by which the solid metals' calculated surface energies exceed their liquids' measured surface tensions), and were 0.76 J/m² too high on average, most of all on nitrides, SiC and diamond, and their differences were worse than predicting none (1.04 against 0.54 J/m²). The dipole is unchecked. Where two metals' barriers were calculated to differ by 0.65 eV or more, the measured difference was typically a third of that, so a ranking of metals is the calculation's, and may not hold in real contacts. The 25 electron barriers that were calculated at 0.6 eV or less, with 1.5 eV or more for holes, were 0.5 eV too low on average. About a fifth of the library was added after this comparison: most of its magnets, ordered alloys and semimetals, every crystal of over 24 atoms, and those with Pr, Nd or a noble gas. Eleven electron barriers with those metals, seven of them Cr's, were then 0.77 eV off, or 0.43 without Cr on BN, which was 2.2 eV too low. Three more were stopped unfinished.", "properties": {"electron barrier": {"bar": "missed, with an error in a change of substrate of 0.63 eV, against a bar of 0.40 and 1.31 for predicting no change", "least_change_taken_as_resolved": "0.65 eV"}, "hole barrier": {"bar": "missed, with an error in a change of substrate of 0.80 eV, against a bar of 0.40 and 1.71 for predicting no change", "least_change_taken_as_resolved": "0.8 eV"}}, "failed": {"a barrier's change between two metals on one substrate": "an error of 0.44 eV, against a bar of 0.40 and 0.38 for predicting no change", "work of separation": "an error in a change of 1.04 J/m², against a bar of 0.45 and 0.54 for predicting no change"}}, "known_limit": "Against measurements of liquid metals on crystals with a gap, this method's works of separation did worse than predicting no change. They are those of ideal, clean faces, and can be many times the measured ones, above all on diamond, SiC and nitrides.", "warnings": ["Nothing tests how far the two crystals would react in time, or whether this interface could be grown. Other faces, endings or oxygen contents can give very different values."], "substrate": {"formula": "SrZrO3", "space_group": "Pm-3m", "lattice_lengths_A": [4.14, 4.14, 4.14], "face": "(100)", "cells_in_the_ending": 1, "outer_planes_before_relaxing": "ZrO₂, SrO at 2.1 Å", "on_the_relaxed_bare_face": "each element's outermost atom lies at a depth of 0.0 Å for O, 0.4 Å for Zr and 2.2 Å for Sr", "hse06_gap_eV": 4.85, "r2scan_rvv10_gap_without_spin_orbit_coupling_eV": 3.9, "spin_orbit_coupling_included": true, "bare_ionisation_energy_eV": 6.04, "bare_electron_affinity_eV": 1.19}, "film": {"formula": "ZrPtGe", "space_group": "Pnma", "lattice_lengths_A": [6.677, 3.977, 7.685], "face": "(001)", "cells_in_the_ending": 1, "outer_planes_before_relaxing": "Pt, Ge at 0.4 Å, Zr at 0.9 Å, Zr at 1.9 Å", "on_the_relaxed_bare_face": "each element's outermost atom lies at a depth of 0.0 Å for Pt, 0.0 Å for Ge and 0.7 Å for Zr", "note": "The lattice lengths are the unstrained crystal's, and the bare levels the strained film's.", "bare_work_function_eV": 4.53}, "fit": "3 cells of ZrPtGe(001) on 5 of SrZrO₃(100), with [010] along [010], in 85.7 Å² and 179 atoms; the film is strained by +4.1% and +3.3% in the plane and −2.7% along its normal", "values": {"electron_barrier_eV": 1.87, "hole_barrier_eV": 2.98, "work_of_separation_J_per_m2": 1.5, "shortest_distance_across_A": 2.01, "interface_dipole_eV": 1.47}, "standard_errors": {"work_of_separation_J_per_m2": 0.02, "electron_barrier_eV": 0.47, "hole_barrier_eV": 0.47, "interface_dipole_eV": 0.59, "shortest_distance_across_A": 0.03}, "definitions": {"electron_barrier_eV": "The substrate's conduction edge less the Fermi level.", "hole_barrier_eV": "The Fermi level less the substrate's valence edge.", "work_of_separation_J_per_m2": "The energy to part the interface into two relaxed slabs, with the film still strained.", "shortest_distance_across_A": "The shortest distance between an atom of the substrate and one of the film.", "interface_dipole_eV": "How far joining raises the film's levels against the substrate's, from where a common vacuum level puts them.", "standard_errors": "Rough allowances for tied endings, a field in a slab, charge in r²SCAN's bands or a semimetal's gap on the k-mesh. They aren't statistical, and leave out the method's own error."}, "search": ["the learned potential PET-MAD, with D3's dispersion, relaxed 48 placings of 6 pairs of endings, and has a work of separation of 1.66 J/m² for this one", "SrZrO₃ ends, before relaxing and in one cell of its face, in ZrO₂, SrO at 2.1 Å", "ZrPtGe ends, before relaxing and in one cell of its face, in Pt, Ge at 0.4 Å, Zr at 0.9 Å, Zr at 1.9 Å"], "other_endings": ["in the same DFT with SrZrO₃ ending in SrO, ZrO₂ at 2.1 Å and ZrPtGe ending in Ge, Zr at 0.5 Å, Zr at 1.5 Å, Ge at 2.0 Å, which ranks 0.02 J/m² behind: electron barrier 0.93 eV, hole barrier 3.92 eV, dipole +2.66 eV and work of separation 1.47 J/m², with a bare ionisation energy of 5.37 eV for SrZrO₃, a bare work function of 4.11 eV for ZrPtGe and Zr–O nearest across (its joined cell's furthest atom, of O, moved 1.03 Å)", "in the same DFT with SrZrO₃ ending in SrO, ZrO₂ at 2.1 Å and ZrPtGe ending in Pt, Pt at 1.0 Å, Ge at 1.4 Å, Zr at 1.9 Å, which ranks 0.10 J/m² behind: electron barrier 1.86 eV, hole barrier 2.99 eV, dipole +2.31 eV and work of separation 1.38 J/m², with a bare ionisation energy of 5.37 eV for SrZrO₃, a bare work function of 4.69 eV for ZrPtGe and Zr–O nearest across (its joined cell's furthest atom, of Zr, moved 1.39 Å; less sure, for a rearranged joined cell)", "another pair of endings ties with the first, in this ranking or in the potential's alone, so its values could have come first"], "bonding": "shortest distance across 2.01 Å (Zr–O, the film's atom first); contacts within 1.17 times their covalent radii and 0.7 Å of both atoms' shortest: Zr–O 2.3 per nm² at 2.01–2.09 Å, Pt–O 3.5 per nm² at 2.14–2.35 Å, Pt–Zr 1.2 per nm² at 2.94 Å, Ge–Zr 3.5 per nm² at 3.04–3.36 Å, Zr–Zr 1.2 per nm² at 3.32 Å", "structure": {"cell_A": [[4.14, 0.0, 0.0], [0.0, 20.699, 0.0], [0.0, 0.0, 44.8]], "symbols": "Sr O Zr O O Sr O Zr O O Sr O Zr O O Sr O Zr O O Sr O Zr O O Sr O Zr O O Sr O Zr O O Sr O Zr O O Sr O Zr O O Sr O Zr O O Sr O Zr O O Sr O Zr O O Sr O Zr O O Sr O Zr O O Sr O Zr O O Sr O Zr O O Sr O Zr O O Sr O Zr O O Sr O Zr O O Sr O Zr O O Sr O Zr O O Sr O Zr O O Sr O Zr O O Sr O Zr O O Sr O Zr O O Pt Ge Zr Zr Ge Pt Pt Ge Zr Zr Ge Pt Pt Ge Zr Zr Ge Pt Pt Ge Zr Zr Ge Pt Pt Ge Zr Zr Ge Pt Pt Ge Zr Zr Ge Pt Pt Ge Zr Zr Ge Pt Pt Ge Zr Zr Ge Pt Pt Ge Zr Zr Ge Pt", "substrate_atoms": 125, "positions_from_the_learned_potential_A": [[0.01, 0.01, 7.47], [2.05, 2.05, 7.15], [2.07, 2.07, 9.18], [4.14, 2.06, 9.24], [2.07, 20.7, 9.24], [4.14, 20.7, 11.37], [2.07, 2.07, 11.31], [2.07, 2.07, 13.37], [0.0, 2.07, 13.37], [2.07, 0.0, 13.37], [0.0, 0.0, 15.44], [2.07, 2.07, 15.44], [2.07, 2.07, 17.51], [0.0, 2.07, 17.51], [2.07, 0.0, 17.51], [0.0, 0.0, 19.58], [2.07, 2.07, 19.58], [2.06, 2.07, 21.64], [4.14, 2.05, 21.7], [2.08, 0.01, 21.41], [4.13, 0.11, 23.62], [2.05, 1.79, 23.74], [2.08, 2.01, 25.8], [4.11, 2.02, 25.38], [2.24, 20.56, 26.3], [0.01, 4.15, 7.47], [2.05, 6.19, 7.15], [2.07, 6.21, 9.18], [4.14, 6.2, 9.24], [2.07, 4.14, 9.24], [4.14, 4.14, 11.37], [2.07, 6.21, 11.31], [2.07, 6.21, 13.37], [0.0, 6.21, 13.37], [2.07, 4.14, 13.37], [0.0, 4.14, 15.44], [2.07, 6.21, 15.44], [2.07, 6.21, 17.51], [0.0, 6.21, 17.51], [2.07, 4.14, 17.51], [0.0, 4.14, 19.58], [2.07, 6.21, 19.58], [2.05, 6.2, 21.62], [4.12, 6.35, 21.57], [2.08, 4.13, 21.57], [4.09, 4.15, 23.86], [1.94, 5.96, 23.67], [1.95, 6.34, 25.64], [4.01, 6.26, 25.37], [1.91, 4.11, 25.7], [0.01, 8.29, 7.47], [2.05, 10.33, 7.15], [2.07, 10.35, 9.18], [4.14, 10.34, 9.24], [2.07, 8.28, 9.24], [4.14, 8.28, 11.37], [2.07, 10.35, 11.31], [2.07, 10.35, 13.37], [0.0, 10.35, 13.37], [2.07, 8.28, 13.37], [0.0, 8.28, 15.44], [2.07, 10.35, 15.44], [2.07, 10.35, 17.51], [0.0, 10.35, 17.51], [2.07, 8.28, 17.51], [0.0, 8.28, 19.58], [2.07, 10.35, 19.58], [2.08, 10.4, 21.65], [0.01, 10.3, 21.7], [2.06, 8.31, 21.85], [4.12, 8.21, 23.55], [2.12, 10.85, 23.75], [2.15, 10.35, 25.71], [0.06, 10.71, 25.61], [2.06, 8.41, 25.18], [0.01, 12.43, 7.47], [2.05, 14.47, 7.15], [2.07, 14.49, 9.18], [4.14, 14.48, 9.24], [2.07, 12.42, 9.24], [4.14, 12.42, 11.37], [2.07, 14.49, 11.31], [2.07, 14.49, 13.37], [0.0, 14.49, 13.37], [2.07, 12.42, 13.37], [0.0, 12.42, 15.44], [2.07, 14.49, 15.44], [2.07, 14.49, 17.51], [0.0, 14.49, 17.51], [2.07, 12.42, 17.51], [0.0, 12.42, 19.58], [2.07, 14.49, 19.58], [2.09, 14.47, 21.62], [0.02, 14.58, 21.62], [2.07, 12.42, 21.33], [0.04, 12.47, 23.64], [2.11, 13.94, 23.62], [2.11, 14.63, 25.52], [0.05, 14.59, 25.14], [2.22, 12.69, 26.43], [0.01, 16.57, 7.47], [2.05, 18.61, 7.15], [2.07, 18.63, 9.18], [4.14, 18.62, 9.24], [2.07, 16.56, 9.24], [4.14, 16.56, 11.37], [2.07, 18.63, 11.31], [2.07, 18.63, 13.37], [0.0, 18.63, 13.37], [2.07, 16.56, 13.37], [0.0, 16.56, 15.44], [2.07, 18.63, 15.44], [2.07, 18.63, 17.51], [0.0, 18.63, 17.51], [2.07, 16.56, 17.51], [0.0, 16.56, 19.58], [2.07, 18.63, 19.58], [2.09, 18.68, 21.64], [0.02, 18.59, 21.66], [2.09, 16.58, 21.82], [0.04, 16.58, 23.54], [2.11, 19.14, 23.72], [2.13, 18.5, 25.64], [0.07, 18.46, 25.53], [2.13, 16.58, 24.98], [0.41, 0.32, 37.62], [0.4, 4.64, 37.65], [2.47, 2.88, 36.97], [2.48, 6.13, 36.2], [0.41, 1.35, 35.45], [0.4, 3.99, 35.09], [2.48, 1.99, 34.19], [2.47, 4.66, 33.78], [0.4, 20.36, 33.27], [0.42, 3.1, 32.29], [2.5, 1.18, 31.8], [2.48, 5.42, 31.43], [0.44, 0.55, 30.47], [0.43, 4.77, 30.08], [2.51, 2.85, 29.56], [2.54, 6.43, 28.85], [0.34, 1.63, 28.16], [1.15, 4.35, 27.75], [0.41, 14.12, 37.62], [0.4, 18.44, 37.65], [2.47, 16.68, 36.97], [2.48, 19.93, 36.2], [0.41, 15.15, 35.45], [0.4, 17.79, 35.09], [2.48, 15.79, 34.19], [2.47, 18.46, 33.78], [0.4, 13.46, 33.27], [0.38, 16.93, 32.24], [2.45, 15.0, 31.75], [2.45, 19.22, 31.36], [0.37, 14.35, 30.41], [0.36, 18.63, 30.02], [2.37, 16.6, 29.38], [2.43, 20.39, 28.35], [0.27, 15.2, 27.98], [0.03, 17.96, 27.73], [0.41, 7.22, 37.62], [0.4, 11.54, 37.65], [2.47, 9.78, 36.97], [2.48, 13.03, 36.2], [0.41, 8.25, 35.45], [0.4, 10.89, 35.09], [2.48, 8.89, 34.19], [2.47, 11.56, 33.78], [0.4, 6.56, 33.27], [0.41, 10.04, 32.29], [2.52, 8.13, 31.82], [2.45, 12.34, 31.38], [0.46, 7.5, 30.53], [0.37, 11.71, 30.05], [2.43, 9.68, 29.49], [2.38, 13.12, 28.37], [0.48, 8.13, 28.01], [0.25, 10.67, 27.86]], "relaxed_positions_A": [[0.01, 0.01, 7.47], [2.05, 2.05, 7.15], [2.07, 2.07, 9.18], [4.14, 2.06, 9.24], [2.07, 20.7, 9.24], [4.14, 20.7, 11.37], [2.07, 2.07, 11.31], [2.07, 2.07, 13.37], [0.0, 2.07, 13.37], [2.07, 0.0, 13.37], [0.0, 0.0, 15.44], [2.07, 2.07, 15.44], [2.07, 2.07, 17.51], [0.0, 2.07, 17.51], [2.07, 0.0, 17.51], [0.0, 0.0, 19.58], [2.07, 2.07, 19.58], [2.07, 2.07, 21.65], [4.14, 2.08, 21.73], [2.09, 0.02, 21.39], [4.13, 0.09, 23.68], [2.06, 1.79, 23.76], [2.07, 2.0, 25.81], [4.12, 2.03, 25.42], [2.2, 20.57, 26.26], [0.01, 4.15, 7.47], [2.05, 6.19, 7.15], [2.07, 6.21, 9.18], [4.14, 6.2, 9.24], [2.07, 4.14, 9.24], [4.14, 4.14, 11.37], [2.07, 6.21, 11.31], [2.07, 6.21, 13.37], [0.0, 6.21, 13.37], [2.07, 4.14, 13.37], [0.0, 4.14, 15.44], [2.07, 6.21, 15.44], [2.07, 6.21, 17.51], [0.0, 6.21, 17.51], [2.07, 4.14, 17.51], [0.0, 4.14, 19.58], [2.07, 6.21, 19.58], [2.06, 6.2, 21.63], [4.13, 6.36, 21.57], [2.09, 4.13, 21.54], [4.11, 4.13, 23.87], [1.98, 5.88, 23.66], [2.0, 6.35, 25.6], [4.06, 6.26, 25.36], [1.94, 4.1, 25.76], [0.01, 8.29, 7.47], [2.05, 10.33, 7.15], [2.07, 10.35, 9.18], [4.14, 10.34, 9.24], [2.07, 8.28, 9.24], [4.14, 8.28, 11.37], [2.07, 10.35, 11.31], [2.07, 10.35, 13.37], [0.0, 10.35, 13.37], [2.07, 8.28, 13.37], [0.0, 8.28, 15.44], [2.07, 10.35, 15.44], [2.07, 10.35, 17.51], [0.0, 10.35, 17.51], [2.07, 8.28, 17.51], [0.0, 8.28, 19.58], [2.07, 10.35, 19.58], [2.08, 10.4, 21.65], [0.01, 10.3, 21.69], [2.07, 8.31, 21.87], [4.14, 8.29, 23.57], [2.12, 10.84, 23.74], [2.15, 10.38, 25.71], [0.07, 10.65, 25.58], [2.08, 8.4, 25.2], [0.01, 12.43, 7.47], [2.05, 14.47, 7.15], [2.07, 14.49, 9.18], [4.14, 14.48, 9.24], [2.07, 12.42, 9.24], [4.14, 12.42, 11.37], [2.07, 14.49, 11.31], [2.07, 14.49, 13.37], [0.0, 14.49, 13.37], [2.07, 12.42, 13.37], [0.0, 12.42, 15.44], [2.07, 14.49, 15.44], [2.07, 14.49, 17.51], [0.0, 14.49, 17.51], [2.07, 12.42, 17.51], [0.0, 12.42, 19.58], [2.07, 14.49, 19.58], [2.09, 14.47, 21.62], [0.01, 14.58, 21.61], [2.08, 12.42, 21.33], [0.03, 12.47, 23.67], [2.1, 13.94, 23.62], [2.1, 14.61, 25.52], [0.04, 14.57, 25.14], [2.22, 12.64, 26.39], [0.01, 16.57, 7.47], [2.05, 18.61, 7.15], [2.07, 18.63, 9.18], [4.14, 18.62, 9.24], [2.07, 16.56, 9.24], [4.14, 16.56, 11.37], [2.07, 18.63, 11.31], [2.07, 18.63, 13.37], [0.0, 18.63, 13.37], [2.07, 16.56, 13.37], [0.0, 16.56, 15.44], [2.07, 18.63, 15.44], [2.07, 18.63, 17.51], [0.0, 18.63, 17.51], [2.07, 16.56, 17.51], [0.0, 16.56, 19.58], [2.07, 18.63, 19.58], [2.08, 18.68, 21.64], [0.01, 18.59, 21.65], [2.09, 16.58, 21.82], [0.04, 16.57, 23.55], [2.09, 19.15, 23.7], [2.11, 18.5, 25.62], [0.05, 18.47, 25.5], [2.12, 16.57, 25.01], [0.36, 0.34, 37.68], [0.36, 4.66, 37.7], [2.43, 2.89, 37.03], [2.43, 6.14, 36.26], [0.36, 1.36, 35.5], [0.36, 4.01, 35.14], [2.43, 2.01, 34.25], [2.43, 4.67, 33.84], [0.36, 20.37, 33.32], [0.37, 3.13, 32.33], [2.43, 1.19, 31.86], [2.43, 5.4, 31.46], [0.35, 0.54, 30.53], [0.37, 4.77, 30.07], [2.38, 2.83, 29.59], [2.45, 6.48, 28.89], [0.25, 1.58, 28.22], [1.17, 4.44, 27.73], [0.36, 14.14, 37.68], [0.36, 18.46, 37.7], [2.43, 16.69, 37.03], [2.43, 19.94, 36.26], [0.36, 15.16, 35.5], [0.36, 17.8, 35.14], [2.43, 15.81, 34.25], [2.43, 18.47, 33.84], [0.36, 13.48, 33.32], [0.34, 16.96, 32.28], [2.42, 15.02, 31.81], [2.41, 19.19, 31.41], [0.35, 14.36, 30.48], [0.33, 18.65, 30.04], [2.44, 16.6, 29.4], [2.36, 20.34, 28.34], [0.31, 15.15, 28.07], [0.01, 18.17, 27.73], [0.36, 7.24, 37.68], [0.36, 11.56, 37.7], [2.43, 9.79, 37.03], [2.43, 13.04, 36.26], [0.36, 8.26, 35.5], [0.36, 10.91, 35.14], [2.43, 8.91, 34.25], [2.43, 11.57, 33.84], [0.36, 6.58, 33.32], [0.36, 10.06, 32.34], [2.46, 8.16, 31.88], [2.41, 12.33, 31.44], [0.41, 7.44, 30.6], [0.34, 11.74, 30.12], [2.4, 9.72, 29.55], [2.36, 13.02, 28.35], [0.38, 8.2, 28.09], [0.24, 10.77, 27.92]], "largest_force_eV_per_A": 0.014}, "run_times": ["structure search with the learned potential PET-MAD and D3 (179 atoms): 356 s on 16 vCPUs (Intel Xeon).", "r²SCAN+rVV10 potentials and edges of a bulk crystal in our DFT code (5 atoms): 4 s on 16 vCPUs (AMD EPYC).", "HSE06 band edges of a bulk crystal in our DFT code (5 atoms): 7 s on 16 vCPUs (AMD EPYC).", "r²SCAN+rVV10 relaxation of a slab in our DFT code, 8 runs (54 to 179 atoms): 111 to 2,456 s each on 16 vCPUs (Intel Xeon).", "r²SCAN+rVV10 single point of a slab in our DFT code, 3 runs (179 atoms): 222 to 399 s each on 60 vCPUs (AMD EPYC, Intel Xeon).", "r²SCAN+rVV10 single point of a slab in our DFT code, 5 runs (54 to 125 atoms): 55 to 187 s each on 16 vCPUs (Intel Xeon)."]}